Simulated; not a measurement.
{"series": "Ordered monolayers: R–SH → RS* + H*; bare α-Al₂O₃(0001); 3.41 molecules per nm²", "what_changes": "the tail", "about": "These values are gathered from the members' own records, and the series may have further members that aren't given here. A pair of members is compared in the methods that have both. The methods disagree on it if two put it in opposite orders, each by more than any stated margin, and it's otherwise too close to tell if one is within that margin. Signs are counted likewise. A percentage is null where the mean size is within the margin. Agreement between methods doesn't show that they're right.", "quantities": [{"quantity": "the energy of the equation, per molecule, in eV", "methods_and_checks": ["Plane-wave PAW DFT in VASP 6.6.1, at 0 K with no vibrations. rev-vdW-DF2 relaxed the structures, and r²SCAN+rVV10, optB88-vdW and BEEF-vdW are single points on those. These calculations missed our marks against measured monolayers, as their changes of work function are off by 69 to 87%, mostly too negative, and their energies are unchecked. A second, harder search of 55 random layers found a packing over 0.1 eV lower for 3 of them, by up to 0.3 eV (16%). It moved their changes of work function, which depend strongly on the packing, by about 0.14 eV (12%) on average, and by up to 1.6 eV."], "members": [{"member": "R = ethyl", "rev-vdW-DF2": -1.56, "r²SCAN+rVV10": -1.66, "optB88-vdW": -1.69, "BEEF-vdW": -1.36}, {"member": "R = 1H,1H,2H,2H-perfluorohexyl", "rev-vdW-DF2": -1.95, "r²SCAN+rVV10": -2.21, "optB88-vdW": -2.34, "BEEF-vdW": -1.69}, {"member": "R = pentafluorophenyl", "rev-vdW-DF2": -1.84, "r²SCAN+rVV10": -2.07, "optB88-vdW": -2.12, "BEEF-vdW": -1.58}, {"member": "R = phenyl", "rev-vdW-DF2": -1.92, "r²SCAN+rVV10": -2.05, "optB88-vdW": -2.12, "BEEF-vdW": -1.56}, {"member": "R = benzyl", "rev-vdW-DF2": -2.0, "r²SCAN+rVV10": -2.16, "optB88-vdW": -2.22, "BEEF-vdW": -1.59}, {"member": "R = octyl", "rev-vdW-DF2": -2.0, "r²SCAN+rVV10": -2.09, "optB88-vdW": -2.33, "BEEF-vdW": -1.73}, {"member": "R = 1H,1H,2H,2H-perfluorodecyl", "rev-vdW-DF2": -2.12, "r²SCAN+rVV10": -2.52, "optB88-vdW": -2.73, "BEEF-vdW": -1.93}, {"member": "R = 11-aminoundecyl", "rev-vdW-DF2": -2.33, "r²SCAN+rVV10": -2.44, "optB88-vdW": -2.79, "BEEF-vdW": -1.98}, {"member": "R = 11-hydroxyundecyl", "rev-vdW-DF2": -2.34, "r²SCAN+rVV10": -2.44, "optB88-vdW": -2.8, "BEEF-vdW": -2.0}, {"member": "R = undec-10-enyl", "rev-vdW-DF2": -2.21, "r²SCAN+rVV10": -2.31, "optB88-vdW": -2.63, "BEEF-vdW": -1.89}, {"member": "R = undecyl", "rev-vdW-DF2": -2.23, "r²SCAN+rVV10": -2.31, "optB88-vdW": -2.66, "BEEF-vdW": -1.94}, {"member": "R = 12,12,12-trifluorododecyl", "rev-vdW-DF2": -2.37, "r²SCAN+rVV10": -2.47, "optB88-vdW": -2.87, "BEEF-vdW": -2.1}, {"member": "R = biphenyl-4-yl", "rev-vdW-DF2": -1.96, "r²SCAN+rVV10": -2.08, "optB88-vdW": -2.3, "BEEF-vdW": -1.56}, {"member": "R = dodecyl", "rev-vdW-DF2": -2.34, "r²SCAN+rVV10": -2.44, "optB88-vdW": -2.81, "BEEF-vdW": -2.01}, {"member": "R = octadecyl", "rev-vdW-DF2": -2.88, "r²SCAN+rVV10": -2.97, "optB88-vdW": -3.56, "BEEF-vdW": -2.4}], "agreement": {"margin": 0.1, "all methods": {"on_each_member's_sign": {"agree": 15, "disagree": 0}, "on_each_pair's_order": {"agree": 72, "disagree": 1, "too_close_to_tell": 32}}, "r²SCAN+rVV10 against rev-vdW-DF2": {"on_each_member's_sign": {"agree": 15, "disagree": 0}, "on_each_pair's_order": {"agree": 75, "disagree": 1, "too_close_to_tell": 29}, "mean_difference": -0.145, "mean_absolute_difference_as_percent_of_the_mean_size": 6.8, "mean_absolute_difference_in_changes_between_members_as_percent_of_their_mean_size": 24.3}, "optB88-vdW against rev-vdW-DF2": {"on_each_member's_sign": {"agree": 15, "disagree": 0}, "on_each_pair's_order": {"agree": 80, "disagree": 0, "too_close_to_tell": 25}, "mean_difference": -0.395, "mean_absolute_difference_as_percent_of_the_mean_size": 18.5, "mean_absolute_difference_in_changes_between_members_as_percent_of_their_mean_size": 51.2}, "BEEF-vdW against rev-vdW-DF2": {"on_each_member's_sign": {"agree": 15, "disagree": 0}, "on_each_pair's_order": {"agree": 76, "disagree": 0, "too_close_to_tell": 29}, "mean_difference": 0.315, "mean_absolute_difference_as_percent_of_the_mean_size": 14.8, "mean_absolute_difference_in_changes_between_members_as_percent_of_their_mean_size": 26.9}}}, {"quantity": "the change of work function, in eV", "methods_and_checks": ["Plane-wave PAW DFT in VASP 6.6.1, at 0 K with no vibrations. rev-vdW-DF2 relaxed the structures, and r²SCAN+rVV10, optB88-vdW and BEEF-vdW are single points on those. These calculations missed our marks against measured monolayers, as their changes of work function are off by 69 to 87%, mostly too negative, and their energies are unchecked. A second, harder search of 55 random layers found a packing over 0.1 eV lower for 3 of them, by up to 0.3 eV (16%). It moved their changes of work function, which depend strongly on the packing, by about 0.14 eV (12%) on average, and by up to 1.6 eV."], "members": [{"member": "R = ethyl", "rev-vdW-DF2": 1.1, "r²SCAN+rVV10": 1.25, "optB88-vdW": 1.12, "BEEF-vdW": 1.21}, {"member": "R = 1H,1H,2H,2H-perfluorohexyl", "rev-vdW-DF2": 1.13, "r²SCAN+rVV10": 1.22, "optB88-vdW": 1.14, "BEEF-vdW": 1.22}, {"member": "R = pentafluorophenyl", "rev-vdW-DF2": 1.58, "r²SCAN+rVV10": 1.65, "optB88-vdW": 1.6, "BEEF-vdW": 1.68}, {"member": "R = phenyl", "rev-vdW-DF2": -0.01, "r²SCAN+rVV10": 0.06, "optB88-vdW": 0.0, "BEEF-vdW": 0.07}, {"member": "R = benzyl", "rev-vdW-DF2": -0.09, "r²SCAN+rVV10": -0.01, "optB88-vdW": -0.09, "BEEF-vdW": -0.02}, {"member": "R = octyl", "rev-vdW-DF2": 0.98, "r²SCAN+rVV10": 1.11, "optB88-vdW": 1.0, "BEEF-vdW": 1.08}, {"member": "R = 1H,1H,2H,2H-perfluorodecyl", "rev-vdW-DF2": 0.9, "r²SCAN+rVV10": 1.0, "optB88-vdW": 0.92, "BEEF-vdW": 0.99}, {"member": "R = 11-aminoundecyl", "rev-vdW-DF2": 1.31, "r²SCAN+rVV10": 1.44, "optB88-vdW": 1.33, "BEEF-vdW": 1.41}, {"member": "R = 11-hydroxyundecyl", "rev-vdW-DF2": 1.05, "r²SCAN+rVV10": 1.18, "optB88-vdW": 1.08, "BEEF-vdW": 1.16}, {"member": "R = undec-10-enyl", "rev-vdW-DF2": 1.3, "r²SCAN+rVV10": 1.44, "optB88-vdW": 1.31, "BEEF-vdW": 1.4}, {"member": "R = undecyl", "rev-vdW-DF2": 0.93, "r²SCAN+rVV10": 1.06, "optB88-vdW": 0.94, "BEEF-vdW": 1.02}, {"member": "R = 12,12,12-trifluorododecyl", "rev-vdW-DF2": 2.31, "r²SCAN+rVV10": 2.45, "optB88-vdW": 2.33, "BEEF-vdW": 2.41}, {"member": "R = biphenyl-4-yl", "rev-vdW-DF2": 0.58, "r²SCAN+rVV10": 0.68, "optB88-vdW": 0.59, "BEEF-vdW": 0.69}, {"member": "R = dodecyl", "rev-vdW-DF2": 0.99, "r²SCAN+rVV10": 1.13, "optB88-vdW": 1.01, "BEEF-vdW": 1.09}, {"member": "R = octadecyl", "rev-vdW-DF2": 0.98, "r²SCAN+rVV10": 1.11, "optB88-vdW": 0.99, "BEEF-vdW": 1.07}], "agreement": {"margin": 0.3, "all methods": {"on_each_member's_sign": {"agree": 13, "disagree": 0, "too_close_to_tell": 2}, "on_each_pair's_order": {"agree": 65, "disagree": 0, "too_close_to_tell": 40}}, "r²SCAN+rVV10 against rev-vdW-DF2": {"on_each_member's_sign": {"agree": 13, "disagree": 0, "too_close_to_tell": 2}, "on_each_pair's_order": {"agree": 67, "disagree": 0, "too_close_to_tell": 38}, "mean_difference": 0.115, "mean_absolute_difference_as_percent_of_the_mean_size": 11.4, "mean_absolute_difference_in_changes_between_members_as_percent_of_their_mean_size": 5.0}, "optB88-vdW against rev-vdW-DF2": {"on_each_member's_sign": {"agree": 13, "disagree": 0, "too_close_to_tell": 2}, "on_each_pair's_order": {"agree": 66, "disagree": 0, "too_close_to_tell": 39}, "mean_difference": 0.0153, "mean_absolute_difference_as_percent_of_the_mean_size": 1.5, "mean_absolute_difference_in_changes_between_members_as_percent_of_their_mean_size": 1.3}, "BEEF-vdW against rev-vdW-DF2": {"on_each_member's_sign": {"agree": 13, "disagree": 0, "too_close_to_tell": 2}, "on_each_pair's_order": {"agree": 66, "disagree": 0, "too_close_to_tell": 39}, "mean_difference": 0.096, "mean_absolute_difference_as_percent_of_the_mean_size": 9.4, "mean_absolute_difference_in_changes_between_members_as_percent_of_their_mean_size": 2.0}}}]}